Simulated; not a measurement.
{"reaction": "WH2(O)Cl2 + BH3 → WH3(O)Cl + BH2Cl", "what": "Exchange of ligands in the gas: Cl on W changes places with H on the B of BH3.", "about": "One reaction of two uncharged molecules in the gas. The first is a precursor for atomic layer or chemical vapour deposition, a fragment of one or the product of its earlier exchanges, and the other a co-reactant, etchant, by-product or radical that it may meet. Such reactions run where doses overlap, and are only analogues of those on a surface. The reaction was listed by rule, so the same pair may react faster in another way, and its molecules may never have been made. Each is taken as a monomer, though some, such as BH3 and many of Al's, dimerise. Formulas show which atoms are joined, and no multiple bonds.", "method": {"program": "PySCF 2.15.1, in Gaussian basis sets with density fitting. Elements beyond Kr have scalar-relativistic core potentials, and lighter ones no relativity.", "search": "The learned potential OrbMol-v2 searched each molecule's shapes, conformers and spins. It sought the path from random guesses with the bonds half made, and by drawing the free molecules together, and followed each saddle down on both sides. Isomers of one complex are taken to interconvert freely.", "structures": "The lowest few forms of each molecule and the lowest path's saddles were relaxed in ωB97X-D3(BJ), in def2-TZVP with def2-SVP on C and H. So were that path's intermediates, and the reactants' complex and the deepest one where the potential binds them by over 34 kJ/mol, in one whole spin. That functional also gave the harmonic vibrations (by finite differences), the dipoles, the Mayer bond orders and the Hirshfeld charges, whose free atoms are spherical, spin-restricted Hartree–Fock ones.", "energies": "Single points on those structures in def2-TZVPD, with no counterpoise correction. ωB97M-V is the main method, and each molecule has the spin that is lowest in it. Open shells are unrestricted, and so is a singlet saddle, pair's complex or molecule with a partly filled d shell, where ωB97X-D3(BJ) finds that lower. Those states were tested for stability only in that functional, from which the others start. The d⁰ molecules of Cr, Ru and Os were tested too, unless a doubt says otherwise, but are taken as open shells only where all four functionals prefer that by 8 kJ/mol or more, since exact exchange favours it. Other singlet molecules are restricted and untested. r²SCAN has no exact exchange, and usually puts barriers too low. Spin–orbit coupling is left out, but for the levels of free O, OH and halogen atoms, which are from separate first-order PBE0 runs in our DFT code.", "CCSD(T)": "On restricted Hartree–Fock orbitals with a frozen core, in def2-TZVPP, plus MP2's change on going to def2-QZVPP. It isn't extrapolated to a complete basis. Transition metals' outer s and p shells, and the d shells of Ga to Br and In to I, are correlated in these valence bases with no counterpoise correction, which overbinds their saddles and complexes (by up to 26 kJ/mol, or 39%, in a few tests in MP2).", "thermal_terms": "Ideal gases at 1 bar, of rigid rotors with unscaled harmonic vibrations, each in one conformer. The entropy of modes under about 100 cm⁻¹ is damped by Grimme's formula. All the methods share these terms.", "rates": "Transition-state theory from the free reactants over each saddle, with Eckart's tunnelling. That is in series with their meeting, as hard spheres 5 Å across, and with the products' parting, by detailed balance with such a meeting (or for a single product, with its falling apart at kT/h). They're forward rates, in the limit of high pressure, with any complex in a steady state. An error of 10 kJ/mol changes one eightfold at 300 °C. The shared entropies' error can be tenfold too, and isn't in the spread."}, "known_errors": ["Against measurements on small molecules, ωB97M-V missed three of our five marks. Its reaction enthalpies are off by 7 kJ/mol on average (8%) in 27 cases with no transition metal, which passed, and by 20 (24%) in 14 with one, which missed. Its 16 rates of abstraction are off threefold on average, which passed. Its 12 other rates are off twentyfold, and their changes between like cases by 106%, which missed. The worst are its only two of transition metals: Ti(NMe2)4 with NH3 is ten million times too slow, for no known reason, and Fe(CO)4 with H2, which changes spin, 20,000 times too fast. Its 20 activation energies are off by 7 kJ/mol (42%), which missed. In that order CCSD(T), which lacks that Ti case, is off by 6%, 16%, elevenfold, eightfold and 21%. Four more cases have no calculated rate. Nearly all the rates are of silanes and germanes, and none is of Mo, W, Ru, Rh or Ir, nor of an exchange between centres, a silylation, an addition to an oxo or a transfer of O.", "In 47 random cases with a rate, most of them small, a separate search from other random starts gave one over ten times higher in 1 (2%), by 300,000 times, and over ten times lower in 2.", "DFT refines only the potential's lowest saddle for a stage, unless that fails. "], "molecules": {"WH2(O)Cl2": {"spin": "singlet", "reacting_bonds": ["W–Cl 2.27 Å, order 1.09"], "charges_e": ["W +0.60"], "dipole_D": 0.75, "symmetry_number": 1}, "BH3": {"spin": "singlet", "reacting_bonds": ["B–H 1.20 Å, order 0.98"], "charges_e": ["B +0.18"], "dipole_D": 0.0, "symmetry_number": 6}, "WH3(O)Cl": {"spin": "singlet", "reacting_bonds": ["W–H 1.69 Å, order 0.95"], "charges_e": ["W +0.56"], "dipole_D": 1.35, "symmetry_number": 1}, "BH2Cl": {"spin": "singlet", "reacting_bonds": ["B–Cl 1.74 Å, order 1.32"], "charges_e": ["B +0.17"], "dipole_D": 0.64, "symmetry_number": 2}}, "reaction_enthalpy_at_298_K_kJ_mol": {"ωB97M-V": -1.4, "PW6B95-D3(BJ)": 3.7, "PBE0-D3(BJ)": 1.3, "r²SCAN-D4": 8.4, "CCSD(T)": 1.9, "range": "9.8 kJ/mol, of values near zero", "signs": "too near zero to tell"}, "of_which_zero_point_kJ_mol": 2.2, "reaction_entropy_at_298_K_J_mol_K": 16.1, "ωB97M-V_reaction_free_energy_at_1_bar_kJ_mol": {"100 °C": -7.5, "200 °C": -9.0, "300 °C": -10.6, "400 °C": -12.1}, "paths": [{"whole_spin": "singlet", "tries": 64, "path": "The lowest found. A lower one may exist.", "stages": [{"no_barrier": "On the potential the free reactants can fall together into an intermediate with both the old and the new bonds with no barrier. ωB97X-D3(BJ) single points at 18 places on that approach, from +1 to -81 kJ/mol over those molecules in their lowest spins, show none over 4 kJ/mol, though one between two of them wouldn't show, and that functional and basis tend to bind more than ωB97M-V does."}, {"no_barrier": "On the potential the free products can fall together into an intermediate with both the old and the new bonds with no barrier. ωB97X-D3(BJ) single points at 20 places on that approach, from +1 to -113 kJ/mol over those molecules in their lowest spins, show none over 4 kJ/mol, though one between two of them wouldn't show, and that functional and basis tend to bind more than ωB97M-V does."}], "lowest_complexes_found": [{"what": "the reactants' complex", "enthalpy_over_the_free_reactants_at_298_K_kJ_mol": {"ωB97M-V": -79.9, "PW6B95-D3(BJ)": -98.0, "PBE0-D3(BJ)": -104.1, "r²SCAN-D4": -104.8, "range": "24.9 kJ/mol, 26% of their mean size", "signs": "agree"}, "entropy_at_298_K_J_mol_K": -155.4, "parting": ["W–Cl 2.32 Å, order 1.04", "B–H 1.27 Å, order 0.65"], "forming": ["W–H 2.00 Å, order 0.29", "B–Cl 3.38 Å, order 0.00"], "other_bonds_between_the_two": ["W–B 2.18 Å, order 0.61", "W–H 2.14 Å, order 0.19", "H–B 1.30 Å, order 0.54"], "charge_on_the_first_reactants_atoms_e": 0.02}, {"what": "an intermediate with both the old and the new bonds", "enthalpy_over_the_free_reactants_at_298_K_kJ_mol": {"ωB97M-V": -86.8, "PW6B95-D3(BJ)": -95.2, "PBE0-D3(BJ)": -101.6, "r²SCAN-D4": -94.2, "range": "14.8 kJ/mol, 16% of their mean size", "signs": "agree"}, "entropy_at_298_K_J_mol_K": -153.5, "parting": ["W–Cl 2.62 Å, order 0.34", "B–H 1.30 Å, order 0.59"], "forming": ["W–H 1.89 Å, order 0.35", "B–Cl 1.87 Å, order 0.93"], "other_bonds_between_the_two": ["W–B 2.30 Å, order 0.39", "W–H 2.18 Å, order 0.18"], "charge_on_the_first_reactants_atoms_e": 0.05}]}], "rates": {"no_saddle": "The methods enter only by the reaction's free energy, so their agreement says nothing of the rate's error.", "°C": [100, 200, 300, 400], "log10_rate_constant_cm3_per_molecule_and_s": {"ωB97M-V": [-9.3, -9.2, -9.2, -9.2], "PW6B95-D3(BJ)": [-9.5, -9.4, -9.3, -9.3], "PBE0-D3(BJ)": [-9.4, -9.3, -9.2, -9.2], "r²SCAN-D4": [-9.9, -9.7, -9.5, -9.4], "CCSD(T)": [-9.4, -9.3, -9.3, -9.2], "range": [0.6, 0.5, 0.3, 0.2]}, "ωB97M-V_log10_chance_per_collision": [-0.1, -0.1, -0.1, -0.1], "ωB97M-V_limited_at_300_°C_by": "the reactants' meeting, so this is only a ceiling, and the need to line up can make the real rate far lower"}, "run_times": ["search over shapes, conformers and spins, with the learned potential OrbMol-v2, 4 runs (4 to 6 atoms): 12 to 24 s each on 4 vCPUs (AMD EPYC).", "ωB97X-D3(BJ) relaxations and vibrations, and single points in four functionals, in PySCF, 3 runs (6 atoms): 85 to 318 s each on 8 vCPUs (AMD EPYC, Intel Xeon).", "search for forms with the ligands in other places, with the learned potential OrbMol-v2, 2 runs (6 atoms): 27 to 34 s each on 4 vCPUs (Intel Xeon).", "ωB97X-D3(BJ) relaxations and vibrations, and single points in four functionals, in PySCF, 3 runs (4 to 6 atoms): 14 to 121 s each on 4 vCPUs (AMD EPYC).", "search for a reaction's path, with the learned potential OrbMol-v2 (10 atoms): 231 s on 16 vCPUs (AMD EPYC).", "ωB97X-D3(BJ) single points along a path, in PySCF, 2 runs (10 atoms): 92 to 160 s each on 8 vCPUs (AMD EPYC).", "ωB97X-D3(BJ) relaxation of a complex, its vibrations, and single points in four functionals, in PySCF, 2 runs (10 atoms): 263 to 520 s each on 8 vCPUs (AMD EPYC).", "CCSD(T) in a triple-zeta basis, and MP2 in that and a quadruple-zeta one, in PySCF, 2 runs (6 atoms): 113 to 121 s each on 8 vCPUs (AMD EPYC).", "CCSD(T) in a triple-zeta basis, and MP2 in that and a quadruple-zeta one, in PySCF, 2 runs (4 atoms): 5 to 42 s each on 4 vCPUs (AMD EPYC)."]}